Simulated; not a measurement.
{"subject": "Segregation of H to the Σ13 (510)[001] symmetric tilt boundary of Mo (bcc)", "series": ["Guests at the Σ13 (510)[001] symmetric tilt boundary of Mo (bcc), in which the guest changes", "H at the grain boundaries of Mo (bcc), in which the boundary changes", "H at the Σ13 (510)[001] symmetric tilt boundary of bcc metals, in which the host changes"], "method": "Plane-wave PAW r²SCAN, at a cutoff of 510 eV, with no spin–orbit coupling, zero-point energy or entropy. The periodic cell has 126 sites and one guest for every 0.76 nm² of the boundary, 9.3 Å from its images. Its size is fixed, and its second boundary, whose atoms are held, is 13.2 Å away. The learned potential PET-MAD proposed forms at the boundary from 62 starts. r²SCAN relaxed 8 of those forms, mostly the likeliest to be lowest. The perfect crystal, in a cell of 128 sites, was searched likewise. The starts had the guest both on sites and in holes, and an atom that it replaces goes to the perfect crystal. A guest beside a vacancy wasn't tried, and a large one may lie lower there. Relaxations ran to 0.015 eV/Å, looser than the program's default, on 6 k-points with a Gaussian smearing of 0.25 eV. Each energy is a single point on 30 k-points, at a smearing of 0.15 eV, with a search for lower electronic states, extrapolated to no smearing. In those the program solves a few k-points and interpolates to the rest, which isn't its default, and the search's trials take a coarser mesh. The other cells' meshes are about as dense. The other methods are such single points on r²SCAN's lowest structures, scaled to their own volume of Mo: PBEsol (480 eV, lengths × 0.9932) and RPBE (480 eV, lengths × 1.008). Neighbours are an element's atoms up to 1.25 times as far as its nearest. A segregation energy is a form's energy less that of the guest's lowest form in the perfect crystal, so a negative one means that the boundary binds it. Whether the guest would dissolve or precipitate isn't tested.", "known_errors": "In our tests on 14 cases in metals, twice the area moved the lowest segregation energy by 0.04 eV on average (6% of the mean size, and at most 0.20 eV), and the change in the work of separation by 0.05 eV on average (5% of the mean size, and at most 0.39 eV). Harder searches on other potentials found a form over 0.05 eV lower, in the bulk or at the boundary, in none of 40 random cases, and on the faces in 1 of 40.", "lab_check": "This sort missed its lab check, of segregation energies in metals. Differences between guests' enthalpies in one metal were off by 0.43 eV, or 139% of their measured size. The median of three of our higher-energy boundaries stood for a polycrystal. Ours is the lowest site's energy at 0 K, while a measurement is made hot, and averages over many sites.", "clean_boundary": {"method": "r²SCAN", "crystal": "bcc", "sigma": 13, "disorientation_deg": 22.62, "energy_J_m2": 1.951, "excess_volume_A": 0.21, "work_of_separation_J_m2": 4.9, "roomiest_hole_radius_A": 2.31, "roomiest_hole_radius_in_the_bulk_A": 1.76, "repeat_in_coincidence_cells": 1, "found_by": "A search of 3,068 trials on interatomic potentials, ranked by the learned PET-MAD, varied the grains' slide, the boundary's number of atoms and its repeat, at the crystal's composition. r²SCAN relaxed the lowest candidates, and this is the lowest of those that ended soundly, or the simplest that ties with it."}, "in_the_perfect_crystal": [{"form": "interstitial", "r²SCAN": {"nearest_site_of_the_clean_cell_A": 1.76, "guest_to_neighbours_A": {"Mo": [1.83, 1.83, 1.83, 1.83]}, "guest_Voronoi_volume_A3": 8.8, "largest_move_of_the_host_A": 0.07, "guest_Bader_charge_e": -0.56}}], "at_the_boundary": [{"form": "interstitial, on the plane", "such_places_per_nm2": 3.95, "r²SCAN": {"nearest_site_of_the_clean_cell_A": 1.96, "guest_to_neighbours_A": {"Mo": [1.94, 1.95, 2.2, 2.23]}, "guest_Voronoi_volume_A3": 11.0, "largest_move_of_the_host_A": 0.04, "guest_Bader_charge_e": -0.46, "segregation_energy_eV": -1.0}}, {"form": "interstitial, 0.8 Å from the plane", "such_places_per_nm2": 7.9, "r²SCAN": {"nearest_site_of_the_clean_cell_A": 1.77, "guest_to_neighbours_A": {"Mo": [1.9, 1.91, 1.91, 2.0]}, "guest_Voronoi_volume_A3": 11.1, "largest_move_of_the_host_A": 0.18, "guest_Bader_charge_e": -0.57, "segregation_energy_eV": -0.82}}, {"form": "interstitial, 1.1 Å from the plane", "such_places_per_nm2": 7.9, "r²SCAN": {"nearest_site_of_the_clean_cell_A": 1.66, "guest_to_neighbours_A": {"Mo": [1.87, 1.91, 1.94, 1.94]}, "guest_Voronoi_volume_A3": 11.5, "largest_move_of_the_host_A": 0.26, "guest_Bader_charge_e": -0.55, "segregation_energy_eV": -0.71}}, {"form": "interstitial, on the plane", "such_places_per_nm2": 3.95, "r²SCAN": {"nearest_site_of_the_clean_cell_A": 1.98, "guest_to_neighbours_A": {"Mo": [1.99, 2.05, 2.05, 2.06, 2.06]}, "guest_Voronoi_volume_A3": 10.3, "largest_move_of_the_host_A": 0.03, "guest_Bader_charge_e": -0.43, "segregation_energy_eV": -0.7}}, {"form": "interstitial, 1.7 Å from the plane", "such_places_per_nm2": 7.9, "r²SCAN": {"nearest_site_of_the_clean_cell_A": 1.67, "guest_to_neighbours_A": {"Mo": [1.95, 1.97, 2.13, 2.13, 2.27, 2.27]}, "guest_Voronoi_volume_A3": 9.6, "largest_move_of_the_host_A": 0.28, "guest_Bader_charge_e": -0.51, "segregation_energy_eV": -0.59}}, {"form": "interstitial, on the plane", "such_places_per_nm2": 3.95, "r²SCAN": {"nearest_site_of_the_clean_cell_A": 1.75, "guest_to_neighbours_A": {"Mo": [1.88, 1.88, 1.94, 1.95]}, "guest_Voronoi_volume_A3": 9.8, "largest_move_of_the_host_A": 0.14, "guest_Bader_charge_e": -0.57, "segregation_energy_eV": -0.55}}], "lowest_form": {"segregation_energy_eV": {"r²SCAN": -1.0, "PBEsol": -1.05, "RPBE": -0.94}, "agreement": "The methods agree on the sign. In r²SCAN, PBEsol and RPBE the boundary binds the guest. They span 0.11 eV, or 10% of the largest."}, "cohesion": {"method": "The cell is parted at the weakest cut that was found for the clean boundary (others may be as weak) by 13 Å of vacuum, with a dipole correction, and relaxed. The change in the work of separation is the guest's energy on the faces less that in its lowest form at the boundary (Rice and Wang's measure), so a positive one strengthens it and a negative one embrittles it. This is ideal brittle parting, with no plasticity, and it matters only as far as the guest gathers there. r²SCAN relaxed 4 of the potential's forms on the faces.", "lab_check": "This sort passed its lab check, of the sign of a guest's effect on cohesion in metals. Most of those measurements are loose, and the size of the change is unchecked.", "with_the_guest_in_its_lowest_form_on_or_just_under_either_face": {"form": "added, 0.8 Å beyond the outermost plane of a face", "r²SCAN": {"guest_to_neighbours_A": {"Mo": [1.99, 1.99, 2.0]}, "largest_move_of_the_host_A": 0.07, "guest_Bader_charge_e": -0.51, "change_in_work_function_eV": 0.03, "segregation_energy_eV": -1.41}, "change_in_work_of_separation_eV_per_guest": {"r²SCAN": -0.42, "PBEsol": -0.28, "RPBE": -0.39}, "at_this_coverage": {"r²SCAN": {"J_m2": -0.09, "percent_of_the_clean_work": -1.8}}, "agreement": "The methods agree on the sign. In r²SCAN, PBEsol and RPBE it lowers the work of separation of the boundary. They span 0.14 eV, or 33% of the largest."}, "with_the_guest_left_where_that_cut_finds_it": "the same form"}, "structure": {"about": "The lowest form at the boundary, relaxed in r²SCAN, in Å, from the guest outwards. The boundary is normal to z.", "cell": [[4.726, 8.033, 0.0], [-4.726, 8.033, 0.0], [0.0, 0.0, 26.383]], "atoms": "H 0.00 0.00 0.00; Mo 1.58 -1.13 -0.01; Mo -1.59 -1.13 -0.01; Mo 0.01 0.03 2.20; Mo -0.01 0.03 -2.23; Mo -1.57 1.88 1.26; Mo 1.59 1.88 1.26; Mo 1.57 1.88 -1.29; Mo -1.59 1.88 -1.29; Mo 0.00 -2.96 1.61; Mo 0.00 -2.96 -1.63; Mo 0.00 3.71 -0.01; Mo -3.15 0.03 2.19; Mo 3.16 0.03 2.19; Mo 3.14 0.02 -2.21; Mo -3.16 0.03 -2.21; Mo -1.57 -1.76 3.45; Mo 1.58 -1.76 3.45; Mo 1.57 -1.76 -3.47; Mo -1.58 -1.76 -3.47; Mo 0.00 3.19 2.97; Mo -0.01 3.19 -2.99; Mo 1.58 -4.30 -0.01; Mo -1.58 -4.30 -0.01; Mo -1.57 1.31 4.16; Mo 1.58 1.31 4.16; Mo 1.57 1.31 -4.19; Mo -1.58 1.31 -4.19; Mo 0.00 -0.53 5.32; Mo -0.01 -0.53 -5.35; Mo -1.57 5.07 1.60; Mo 1.58 5.07 1.60; Mo 1.57 5.07 -1.63; Mo -1.57 5.07 -1.63; Mo -1.57 -4.84 2.96; Mo 1.58 -4.84 2.96; Mo 1.57 -4.84 -2.99; Mo -1.58 -4.84 -2.99; Mo 0.00 -3.60 4.73; Mo -0.01 -3.60 -4.76; Mo -3.15 -0.53 5.32; Mo 3.15 -0.53 5.32; Mo 3.14 -0.53 -5.35; Mo -3.16 -0.53 -5.35; Mo 0.01 -6.15 1.25; Mo -0.01 -6.15 -1.28; Mo 0.00 2.57 5.98; Mo 0.00 2.57 -6.01; Mo -1.57 4.43 4.73; Mo 1.58 4.43 4.73; Mo 1.57 4.43 -4.76; Mo -1.58 4.43 -4.76; Mo 0.00 6.87 -0.01; Mo 0.00 6.28 3.44; Mo -0.01 6.28 -3.47; Mo -1.57 -2.38 6.58; Mo 1.58 -2.38 6.58; Mo 1.57 -2.38 -6.61; Mo -1.58 -2.38 -6.61; Mo -3.15 2.57 5.98; Mo 3.15 2.57 5.98; Mo 3.15 2.57 -6.01; Mo -3.16 2.57 -6.01; Mo -1.57 0.71 7.19; Mo 1.58 0.71 7.19; Mo 1.57 0.71 -7.22; Mo -1.58 0.71 -7.22; Mo 0.00 -6.72 4.16; Mo -0.01 -6.72 -4.19; Mo 0.00 -1.16 8.44; Mo 0.00 -1.16 -8.47; Mo 0.00 5.65 6.58; Mo 0.00 5.65 -6.61; Mo -1.57 3.80 7.85; Mo 1.58 3.80 7.85; Mo 1.57 3.80 -7.88; Mo -1.58 3.80 -7.88; Mo 0.00 -4.23 7.85; Mo 0.00 -4.23 -7.88; Mo -3.15 -1.16 8.44; Mo 3.15 -1.16 8.44; Mo 3.15 -1.16 -8.47; Mo -3.15 -1.16 -8.47; Mo 0.00 1.97 9.01; Mo 0.00 1.97 -9.04; Mo -3.15 1.97 9.01; Mo 3.15 1.97 9.01; Mo 3.15 1.97 -9.04; Mo -3.15 1.97 -9.04; Mo 0.00 -7.33 7.19; Mo 0.00 -7.33 -7.22; Mo -1.58 -3.00 9.72; Mo 1.58 -3.00 9.73; Mo 1.58 0.08 10.20; Mo -1.58 0.08 10.20; Mo 1.57 -3.00 -9.75; Mo -1.58 -3.00 -9.75; Mo 1.57 0.08 -10.23; Mo -1.58 0.08 -10.23; Mo 0.00 5.03 9.73; Mo 0.00 5.03 -9.75; Mo 1.57 3.25 10.99; Mo -1.58 3.25 10.99; Mo 1.57 3.25 -11.01; Mo -1.58 3.25 -11.01; Mo 0.00 -1.80 11.57; Mo 0.00 -1.80 -11.60; Mo 0.00 -4.78 10.99; Mo 0.00 1.40 11.91; Mo 0.00 -4.78 -11.01; Mo 0.00 1.40 -11.94; Mo 3.15 -1.80 11.57; Mo -3.15 -1.80 11.57; Mo 3.15 -1.80 -11.60; Mo -3.15 -1.80 -11.60; Mo 3.15 1.40 11.91; Mo -3.15 1.40 11.91; Mo 3.15 1.40 -11.94; Mo -3.15 1.40 -11.94; Mo 0.00 -7.95 10.20; Mo 0.00 -7.95 -10.23; Mo 1.57 -0.44 13.18; Mo -1.58 -0.44 13.18; Mo 1.57 -3.59 13.18; Mo -1.58 -3.59 13.18; Mo 0.00 4.44 13.18; Mo 0.00 7.59 13.18"}, "run_times": ["relaxations with the learned potential PET-MAD, which propose the guest's sites, 3 runs (126 to 128 atoms): 63 to 221 s each on 16 vCPUs (AMD EPYC).", "r²SCAN relaxation, 13 runs (126 to 129 atoms): 151 to 1,421 s each on 8 vCPUs (AMD EPYC, Intel Xeon).", "r²SCAN single point, with a search for lower electronic states, in the DFT code, 12 runs (126 to 129 atoms): 35 to 88 s each on one H200.", "PBEsol stresses of the perfect crystal, for its lattice, in the DFT code (1 atoms): 5 s on 16 vCPUs (AMD EPYC).", "PBEsol single point, with a search for lower electronic states, in the DFT code, 5 runs (126 to 129 atoms): 24 to 35 s each on one H200.", "PBEsol single point, with a search for lower electronic states, in the DFT code (128 atoms): 269 s on 16 vCPUs (AMD EPYC).", "RPBE stresses of the perfect crystal, for its lattice, in the DFT code (1 atoms): 4 s on 16 vCPUs (AMD EPYC).", "RPBE single point, with a search for lower electronic states, in the DFT code, 5 runs (126 to 129 atoms): 21 to 40 s each on one H200.", "RPBE single point, with a search for lower electronic states, in the DFT code (128 atoms): 164 s on 16 vCPUs (AMD EPYC).", "r²SCAN relaxation, 5 runs (126 to 127 atoms): 15 to 22 s each on one H200.", "r²SCAN relaxation (126 atoms): 837 s on 16 vCPUs (AMD EPYC)."]}